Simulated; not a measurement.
{"material": "I-42m Cu₂HgSiTe₄(001) on I4/m Ga₂Te₅(121)", "family": "junctions of semiconductors and insulators", "design": {"substrate": "Ga2Te5", "film": "Cu2HgSiTe4", "fit": 1}, "method": "One abrupt interface between two stoichiometric slabs in vacuum, at 0 K, with the film strained to the substrate. Indices are on the axes of each space group's standard setting. Each crystal was relaxed beforehand in r²SCAN+rVV10 in VASP. The learned potential PET-MAD ranked its faces and endings, and with D3 chose the arrangement, and but for magnetic metals and some other magnets set the film's thinning and inner displacements and each slab's far face, which DFT holds as they are. r²SCAN+rVV10 in our DFT code (PAW, 480 eV, dipole correction) relaxed up to 6 Å on each side of the interface, and the same atoms of each slab alone, for up to three pairs of endings. The values are those of the pair with the highest work of separation less the cost of its two cuts, which is the potential's less what the bare slabs gain in DFT. Band edges are those of the unstrained bulk crystals in HSE06, plus any spin–orbit shift from r²SCAN in VASP, lined up by the atoms' potentials in each slab's middle, and followed to the interface along any field there.", "check_against_measurements": {"summary": "The valence offsets were compared with published measurements on 103 pairs, whatever face was measured, and the conduction offsets on 40, many of them derived from measured gaps. They were 0.91 and 0.93 eV off (root mean square). Half of the valence offsets were within 0.38 eV, but 19 missed by over 1 eV, and the worst by 3.9 eV. Sorted afterwards, those with a face that is said to be made neutral by a partly filled plane, or with a warning of a field, did no better than predicting no change, and those with a gap of over 6 eV were about 1.2 eV off. The work and the dipole are unchecked. About a fifth of the library was added after this comparison: most of its magnets, ordered alloys and semimetals, every crystal of over 24 atoms, and those with Pr, Nd or a noble gas.", "properties": {"valence offset": {"bar": "missed, with a mean error in a change of 0.92 eV, against a bar of 0.35 and 1.76 for predicting no change", "least_change_taken_as_resolved": "0.95 eV"}, "conduction offset": {"bar": "missed, with a mean error in a change of 0.70 eV, against a bar of 0.35 and 1.42 for predicting no change", "least_change_taken_as_resolved": "0.95 eV"}}}, "warnings": ["Spin–orbit coupling may close or invert Cu₂HgSiTe₄'s gap, which these edges don't allow for, so they may be out by a few tenths of an eV.", "Nothing tests how far the two crystals would react in time, or whether this interface could be grown. Other faces, endings or oxygen contents can give very different values."], "caution": "Some of these results are doubtful; see the notes after them.", "substrate": {"formula": "Ga2Te5", "space_group": "I4/m", "lattice_lengths_A": [8.016, 8.016, 6.861], "face": "(121)", "cells_in_the_ending": 1, "outer_planes_before_relaxing": "Ga, Te at 0.3 Å, Te₃ at 0.8 Å, Te at 1.3 Å", "on_the_relaxed_bare_face": "each element's outermost atom lies at a depth of 0.0 Å for Te and 0.7 Å for Ga", "hse06_gap_eV": 1.5, "r2scan_rvv10_gap_without_spin_orbit_coupling_eV": 1.18, "spin_orbit_coupling_included": true, "bare_ionisation_energy_eV": 5.74, "bare_electron_affinity_eV": 4.24}, "film": {"formula": "Cu2HgSiTe4", "space_group": "I-42m", "lattice_lengths_A": [6.121, 6.121, 11.793], "face": "(001)", "cells_in_the_ending": 1, "outer_planes_before_relaxing": "Cu, Te₂ at 1.4 Å, HgSi at 2.9 Å (the cut goes through a plane of Cu₂, and leaves it partly filled, with Cu)", "on_the_relaxed_bare_face": "each element's outermost atom lies at a depth of 0.0 Å for Cu, 0.0 Å for Te, 1.6 Å for Hg and 1.8 Å for Si", "note": "The lattice lengths are the unstrained crystal's, and the bare levels the strained film's.", "hse06_gap_eV": 0.69, "r2scan_rvv10_gap_without_spin_orbit_coupling_eV": 0.3, "spin_orbit_coupling_included": true, "bare_ionisation_energy_eV": 4.69, "bare_electron_affinity_eV": 4.0}, "fit": "4 cells of Cu₂HgSiTe₄(001) on 2 of Ga₂Te₅(121), with [100] along [11-3], in 138.8 Å² and 226 atoms; the film is strained by −3.2% and −4.4% in the plane and +5.0% along its normal", "values": {"valence_offset_eV": 1.03, "conduction_offset_eV": 0.23, "work_of_separation_J_per_m2": 0.41, "shortest_distance_across_A": 2.46, "interface_dipole_eV": -0.02, "alignment": "staggered (type II), with the lower conduction edge in Ga₂Te₅ and the higher valence edge in Cu₂HgSiTe₄"}, "standard_errors": {}, "definitions": {"valence_offset_eV": "The film's valence edge less the substrate's.", "conduction_offset_eV": "The film's conduction edge less the substrate's.", "work_of_separation_J_per_m2": "The energy to part the interface into two relaxed slabs, with the film still strained.", "shortest_distance_across_A": "The shortest distance between an atom of the substrate and one of the film.", "interface_dipole_eV": "How far joining raises the film's levels against the substrate's, from where a common vacuum level puts them."}, "search": ["the learned potential PET-MAD, with D3's dispersion, relaxed 32 placings, and has a work of separation of 0.46 J/m² for this one", "Ga₂Te₅ ends, before relaxing and in one cell of its face, in Ga, Te at 0.3 Å, Te₃ at 0.8 Å, Te at 1.3 Å", "Cu₂HgSiTe₄ ends, before relaxing and in one cell of its face, in Cu, Te₂ at 1.4 Å, HgSi at 2.9 Å (the cut goes through a plane of Cu₂, and leaves it partly filled, with Cu)"], "other_endings": [], "bonding": "shortest distance across 2.46 Å (Cu–Ga, the film's atom first); contacts within 1.17 times their covalent radii and 0.7 Å of both atoms' shortest: Cu–Ga 0.7 per nm² at 2.46 Å, Cu–Te 2.9 per nm² at 2.56–2.68 Å", "structure": {"cell_A": [[-5.329, 10.472, 0.0], [-7.922, -10.472, 0.0], [0.0, 0.0, 60.48]], "symbols": "Ga Te Te Te Te Te Ga Ga Te Te Te Te Te Ga Ga Te Te Te Te Te Ga Ga Te Te Te Te Te Ga Ga Te Te Te Te Te Ga Ga Te Te Te Te Te Ga Ga Te Te Te Te Te Ga Ga Te Te Te Te Te Ga Ga Te Te Te Te Te Ga Ga Te Te Te Te Te Ga Ga Te Te Te Te Te Ga Ga Te Te Te Te Te Ga Ga Te Te Te Te Te Ga Ga Te Te Te Te Te Ga Cu Te Te Hg Si Te Te Cu Cu Te Te Hg Si Te Te Cu Cu Te Te Hg Si Te Te Cu Cu Te Te Hg Si Te Te Cu Cu Te Te Hg Si Te Te Cu Cu Te Te Hg Si Te Te Cu Cu Te Te Hg Si Te Te Cu Cu Te Te Hg Si Te Te Cu Cu Te Te Hg Si Te Te Cu Cu Te Te Hg Si Te Te Cu Cu Te Te Hg Si Te Te Cu Cu Te Te Hg Si Te Te Cu Cu Te Te Hg Si Te Te Cu Cu Te Te Hg Si Te Te Cu Cu Te Te Hg Si Te Te Cu Cu Te Te Hg Si Te Te Cu", "substrate_atoms": 98, "positions_from_the_learned_potential_A": [[-8.05, -5.01, 8.43], [-10.44, -4.46, 7.72], [-3.81, 0.03, 8.15], [-0.94, 1.81, 8.48], [-5.25, 3.42, 8.29], [-5.69, 7.82, 8.81], [-9.64, -2.3, 8.97], [-4.53, 0.23, 10.62], [-0.58, 0.56, 10.94], [-8.65, -5.49, 11.38], [-4.85, 6.8, 11.54], [-10.28, -2.06, 11.58], [-3.79, 2.4, 11.97], [-7.68, -7.74, 12.29], [-9.46, -5.27, 13.88], [-4.15, 5.51, 14.18], [-12.2, -0.51, 14.54], [-3.07, 1.2, 14.67], [-8.5, -7.56, 14.8], [-8.62, -3.11, 15.16], [-11.23, -2.8, 15.47], [-13.01, -0.33, 17.05], [-9.0, -0.02, 17.36], [-2.5, 4.42, 17.72], [-7.92, -4.34, 17.85], [-4.13, 7.85, 17.98], [-5.55, 1.82, 18.34], [-1.54, 2.13, 18.64], [-3.31, 4.6, 20.23], [-5.92, 4.91, 20.53], [-7.35, -1.11, 20.9], [-4.85, 0.6, 21.03], [-2.35, 2.32, 21.16], [-10.4, -3.71, 21.52], [-5.09, 7.07, 21.82], [-8.22, -0.97, 23.38], [-10.79, -0.58, 23.78], [-4.34, 3.77, 24.01], [-9.75, -4.97, 24.14], [-7.27, -3.22, 24.31], [-0.72, 1.3, 24.67], [-3.39, 1.54, 25.05], [-5.12, 3.99, 26.53], [-8.93, -6.11, 26.91], [-9.4, -1.56, 27.56], [-6.94, 0.09, 27.32], [-4.23, 1.73, 27.54], [-4.08, 6.04, 27.76], [-8.05, -3.76, 27.59], [-6.76, 5.46, 8.43], [-3.81, -4.46, 7.72], [-10.44, 0.03, 8.15], [-7.57, 1.81, 8.48], [-6.55, -7.05, 8.29], [-6.99, -2.65, 8.81], [-3.02, -2.3, 8.97], [-11.16, 0.23, 10.62], [-7.21, 0.56, 10.94], [-7.35, 4.99, 11.38], [-6.14, -3.67, 11.54], [-3.65, -2.06, 11.58], [-10.42, 2.4, 11.97], [-6.39, 2.73, 12.29], [-8.16, 5.2, 13.88], [-5.44, -4.96, 14.18], [-5.57, -0.51, 14.54], [-9.7, 1.2, 14.67], [-7.2, 2.92, 14.8], [-7.33, 7.36, 15.16], [-4.61, -2.8, 15.47], [-6.39, -0.33, 17.05], [-2.37, -0.02, 17.36], [-9.12, 4.42, 17.72], [-6.63, 6.14, 17.85], [-5.42, -2.62, 17.98], [-6.85, -8.65, 18.34], [-8.16, 2.13, 18.64], [-4.61, -5.87, 20.23], [-7.22, -5.56, 20.53], [-6.05, 9.36, 20.9], [-11.47, 0.6, 21.03], [-8.98, 2.32, 21.16], [-3.77, -3.71, 21.52], [-6.39, -3.4, 21.82], [-1.57, -0.91, 23.39], [-4.16, -0.63, 23.76], [-5.62, -6.57, 24.04], [-8.47, 5.53, 24.15], [-5.94, 7.31, 24.34], [-7.3, 1.18, 24.74], [-9.93, 1.64, 24.94], [-6.29, -6.24, 26.61], [-7.69, 4.52, 26.95], [-2.46, -1.42, 27.41], [-7.98, -10.24, 27.19], [-10.68, 1.94, 27.46], [-5.54, -4.07, 27.84], [-6.48, 6.83, 27.2], [-4.07, -4.03, 52.76], [-9.08, 1.74, 52.7], [-7.06, 5.94, 52.69], [-8.09, 3.85, 51.12], [-6.72, -5.32, 50.98], [-5.96, 3.13, 49.37], [-4.87, -5.93, 49.36], [-5.43, 5.14, 47.9], [-6.74, 1.22, 47.93], [-7.47, 5.66, 46.49], [-8.67, 2.03, 46.49], [-6.74, -5.32, 44.81], [-8.08, 3.84, 44.83], [-4.57, -6.03, 43.18], [-6.27, 3.23, 43.17], [-4.08, -4.02, 41.71], [-10.72, 2.53, 41.73], [-8.79, 1.73, 40.3], [-7.36, 5.95, 40.3], [-8.09, 3.85, 38.62], [-6.73, -5.32, 38.64], [-5.92, 3.14, 36.99], [-4.92, -5.93, 36.97], [-5.43, 5.14, 35.51], [-6.74, 1.22, 35.54], [-7.47, 5.61, 34.14], [-8.69, 1.98, 34.07], [-6.68, -5.31, 32.21], [-8.03, 3.82, 32.44], [-9.7, 4.64, 30.72], [-6.3, 3.13, 30.7], [-10.59, 2.44, 30.08], [-6.74, 1.2, 52.76], [-6.41, -3.5, 52.7], [-4.39, 0.71, 52.69], [-5.42, -1.39, 51.12], [-9.39, -0.08, 50.98], [-3.3, -2.1, 49.37], [-7.54, -0.69, 49.36], [-2.76, -0.1, 47.9], [-4.07, -4.01, 47.93], [-4.81, 0.42, 46.49], [-6.01, -3.21, 46.49], [-9.4, -0.08, 44.81], [-5.41, -1.39, 44.83], [-7.24, -0.79, 43.18], [-3.6, -2.0, 43.17], [-6.74, 1.21, 41.71], [-8.05, -2.71, 41.73], [-6.12, -3.51, 40.3], [-4.69, 0.72, 40.3], [-5.42, -1.39, 38.62], [-9.39, -0.09, 38.64], [-3.26, -2.1, 36.99], [-7.58, -0.69, 36.97], [-2.76, -0.1, 35.51], [-4.07, -4.01, 35.54], [-4.79, 0.49, 34.1], [-6.04, -3.26, 34.11], [-9.42, -0.08, 32.26], [-5.44, -1.38, 32.53], [-7.12, -0.64, 30.78], [-3.77, -2.2, 30.88], [-8.5, -2.54, 29.81], [-12.03, -1.41, 52.76], [-3.78, 4.36, 52.7], [-9.69, -1.91, 52.69], [-10.72, -4.01, 51.12], [-6.76, 7.77, 50.98], [-8.59, -4.72, 49.37], [-4.91, 7.16, 49.36], [-8.06, -2.71, 47.9], [-9.37, -6.63, 47.93], [-10.1, -2.2, 46.49], [-3.38, 4.64, 46.49], [-6.77, 7.77, 44.81], [-10.71, -4.01, 44.83], [-4.61, 7.06, 43.18], [-8.9, -4.62, 43.17], [-12.04, -1.4, 41.71], [-5.42, 5.15, 41.73], [-3.49, 4.35, 40.3], [-9.98, -1.9, 40.3], [-10.72, -4.01, 38.62], [-6.76, 7.77, 38.64], [-8.55, -4.72, 36.99], [-4.95, 7.16, 36.97], [-8.06, -2.71, 35.51], [-9.37, -6.63, 35.54], [-10.06, -2.13, 34.13], [-3.4, 4.57, 34.11], [-6.92, 7.81, 32.49], [-10.72, -4.0, 32.57], [-4.57, 7.36, 31.08], [-9.06, -4.76, 30.82], [-5.17, 5.21, 29.93], [-9.37, -6.65, 52.76], [-1.12, -0.88, 52.7], [-7.02, -7.15, 52.69], [-8.05, -9.24, 51.12], [-4.1, 2.54, 50.98], [-11.25, 0.51, 49.37], [-2.24, 1.93, 49.36], [-10.72, 2.52, 47.9], [-12.03, -1.4, 47.93], [-7.44, -7.43, 46.49], [-0.71, -0.59, 46.49], [-4.11, 2.54, 44.81], [-8.04, -9.25, 44.83], [-1.94, 1.83, 43.18], [-11.56, 0.61, 43.17], [-9.37, -6.64, 41.71], [-2.76, -0.09, 41.73], [-0.83, -0.89, 40.3], [-7.32, -7.14, 40.3], [-8.05, -9.24, 38.62], [-4.1, 2.53, 38.64], [-11.21, 0.52, 36.99], [-2.29, 1.92, 36.97], [-10.72, 2.52, 35.51], [-12.03, -1.4, 35.54], [-7.41, -7.38, 34.05], [-0.72, -0.56, 34.15], [-4.05, 2.51, 32.22], [-8.08, -9.24, 32.45], [-1.82, 1.9, 30.67], [-11.73, 0.38, 30.77], [-2.56, -0.31, 29.76]], "relaxed_positions_A": [[-8.05, -5.01, 8.43], [-10.44, -4.46, 7.72], [-3.81, 0.03, 8.15], [-0.94, 1.81, 8.48], [-5.25, 3.42, 8.29], [-5.69, 7.82, 8.81], [-9.64, -2.3, 8.97], [-4.53, 0.23, 10.62], [-0.58, 0.56, 10.94], [-8.65, -5.49, 11.38], [-4.85, 6.8, 11.54], [-10.28, -2.06, 11.58], [-3.79, 2.4, 11.97], [-7.68, -7.74, 12.29], [-9.46, -5.27, 13.88], [-4.15, 5.51, 14.18], [-12.2, -0.51, 14.54], [-3.07, 1.2, 14.67], [-8.5, -7.56, 14.8], [-8.62, -3.11, 15.16], [-11.23, -2.8, 15.47], [-13.01, -0.33, 17.05], [-9.0, -0.02, 17.36], [-2.5, 4.42, 17.72], [-7.92, -4.34, 17.85], [-4.13, 7.85, 17.98], [-5.55, 1.82, 18.34], [-1.54, 2.13, 18.64], [-3.31, 4.6, 20.23], [-5.92, 4.91, 20.53], [-7.35, -1.11, 20.9], [-4.85, 0.6, 21.03], [-2.35, 2.32, 21.16], [-10.4, -3.71, 21.52], [-5.09, 7.07, 21.82], [-8.21, -0.97, 23.39], [-10.78, -0.57, 23.74], [-4.29, 3.76, 24.0], [-9.72, -4.98, 24.19], [-7.24, -3.22, 24.31], [-0.7, 1.28, 24.68], [-3.37, 1.53, 25.07], [-5.1, 3.96, 26.52], [-8.92, -6.13, 26.88], [-9.41, -1.58, 27.53], [-6.99, 0.03, 27.36], [-4.22, 1.71, 27.53], [-4.06, 6.0, 27.75], [-8.11, -3.82, 27.81], [-6.76, 5.46, 8.43], [-3.81, -4.46, 7.72], [-10.44, 0.03, 8.15], [-7.57, 1.81, 8.48], [-6.55, -7.05, 8.29], [-6.99, -2.65, 8.81], [-3.02, -2.3, 8.97], [-11.16, 0.23, 10.62], [-7.21, 0.56, 10.94], [-7.35, 4.99, 11.38], [-6.14, -3.67, 11.54], [-3.65, -2.06, 11.58], [-10.42, 2.4, 11.97], [-6.39, 2.73, 12.29], [-8.16, 5.2, 13.88], [-5.44, -4.96, 14.18], [-5.57, -0.51, 14.54], [-9.7, 1.2, 14.67], [-7.2, 2.92, 14.8], [-7.33, 7.36, 15.16], [-4.61, -2.8, 15.47], [-6.39, -0.33, 17.05], [-2.37, -0.02, 17.36], [-9.12, 4.42, 17.72], [-6.63, 6.14, 17.85], [-5.42, -2.62, 17.98], [-6.85, -8.65, 18.34], [-8.16, 2.13, 18.64], [-4.61, -5.87, 20.23], [-7.22, -5.56, 20.53], [-6.05, 9.36, 20.9], [-11.47, 0.6, 21.03], [-8.98, 2.32, 21.16], [-3.77, -3.71, 21.52], [-6.39, -3.4, 21.82], [-1.55, -0.92, 23.4], [-4.14, -0.63, 23.73], [-5.56, -6.57, 24.04], [-8.44, 5.52, 24.19], [-5.9, 7.31, 24.34], [-7.3, 1.14, 24.77], [-9.93, 1.63, 24.98], [-6.27, -6.24, 26.62], [-7.69, 4.49, 26.93], [-2.38, -1.45, 27.5], [-7.97, -10.26, 27.22], [-10.65, 1.94, 27.49], [-5.56, -4.04, 27.8], [-6.47, 6.78, 27.29], [-4.09, -4.02, 52.74], [-9.09, 1.76, 52.68], [-7.07, 5.96, 52.68], [-8.1, 3.86, 51.1], [-6.74, -5.3, 50.96], [-5.97, 3.15, 49.36], [-4.88, -5.91, 49.35], [-5.44, 5.16, 47.89], [-6.75, 1.24, 47.91], [-7.48, 5.67, 46.48], [-8.68, 2.04, 46.48], [-6.75, -5.3, 44.79], [-8.09, 3.86, 44.82], [-4.58, -6.01, 43.17], [-6.28, 3.25, 43.15], [-4.09, -4.01, 41.69], [-10.73, 2.55, 41.72], [-8.8, 1.74, 40.29], [-7.37, 5.97, 40.29], [-8.1, 3.86, 38.6], [-6.74, -5.31, 38.62], [-5.93, 3.15, 36.97], [-4.93, -5.91, 36.96], [-5.44, 5.16, 35.5], [-6.75, 1.24, 35.53], [-7.48, 5.63, 34.13], [-8.69, 2.0, 34.07], [-6.67, -5.3, 32.25], [-8.03, 3.83, 32.44], [-9.72, 4.63, 30.72], [-6.32, 3.15, 30.66], [-10.57, 2.43, 30.12], [-6.75, 1.22, 52.74], [-6.43, -3.48, 52.68], [-4.4, 0.72, 52.68], [-5.43, -1.37, 51.1], [-9.4, -0.07, 50.96], [-3.31, -2.09, 49.36], [-7.55, -0.68, 49.35], [-2.78, -0.08, 47.89], [-4.09, -4.0, 47.91], [-4.82, 0.44, 46.48], [-6.02, -3.19, 46.48], [-9.41, -0.06, 44.79], [-5.43, -1.38, 44.82], [-7.25, -0.77, 43.17], [-3.61, -1.99, 43.15], [-6.75, 1.23, 41.69], [-8.07, -2.69, 41.72], [-6.13, -3.49, 40.29], [-4.7, 0.73, 40.29], [-5.43, -1.37, 38.6], [-9.4, -0.07, 38.62], [-3.27, -2.08, 36.97], [-7.59, -0.68, 36.96], [-2.78, -0.08, 35.5], [-4.09, -4.0, 35.53], [-4.8, 0.5, 34.09], [-6.06, -3.25, 34.11], [-9.47, -0.06, 32.33], [-5.47, -1.37, 32.54], [-7.17, -0.61, 30.79], [-3.81, -2.22, 30.9], [-8.54, -2.49, 29.83], [-12.04, -1.4, 52.74], [-3.8, 4.37, 52.68], [-9.7, -1.89, 52.68], [-10.73, -3.99, 51.1], [-6.77, 7.79, 50.96], [-8.6, -4.71, 49.36], [-4.92, 7.18, 49.35], [-8.07, -2.7, 47.89], [-9.38, -6.62, 47.91], [-10.11, -2.18, 46.48], [-3.39, 4.66, 46.48], [-6.78, 7.79, 44.79], [-10.72, -4.0, 44.82], [-4.62, 7.08, 43.17], [-8.91, -4.61, 43.15], [-12.05, -1.39, 41.69], [-5.44, 5.16, 41.72], [-3.51, 4.36, 40.29], [-10.0, -1.89, 40.29], [-10.73, -3.99, 38.6], [-6.78, 7.78, 38.62], [-8.56, -4.7, 36.97], [-4.96, 7.17, 36.96], [-8.07, -2.7, 35.5], [-9.38, -6.62, 35.53], [-10.08, -2.14, 34.13], [-3.41, 4.58, 34.09], [-6.93, 7.84, 32.53], [-10.75, -3.98, 32.56], [-4.6, 7.36, 31.06], [-9.04, -4.75, 30.8], [-5.18, 5.21, 29.92], [-9.38, -6.63, 52.74], [-1.13, -0.86, 52.68], [-7.03, -7.13, 52.68], [-8.06, -9.23, 51.1], [-4.11, 2.55, 50.96], [-11.27, 0.53, 49.36], [-2.25, 1.94, 49.35], [-10.73, 2.54, 47.89], [-12.04, -1.38, 47.91], [-7.45, -7.42, 46.48], [-0.72, -0.58, 46.48], [-4.12, 2.55, 44.79], [-8.05, -9.23, 44.82], [-1.95, 1.84, 43.17], [-11.57, 0.63, 43.15], [-9.38, -6.62, 41.69], [-2.77, -0.07, 41.72], [-0.84, -0.87, 40.29], [-7.33, -7.12, 40.29], [-8.06, -9.23, 38.6], [-4.11, 2.55, 38.62], [-11.23, 0.53, 36.97], [-2.3, 1.94, 36.96], [-10.73, 2.54, 35.5], [-12.04, -1.38, 35.53], [-7.42, -7.37, 34.04], [-0.74, -0.53, 34.15], [-4.08, 2.53, 32.23], [-8.1, -9.22, 32.45], [-1.85, 1.91, 30.67], [-11.74, 0.39, 30.76], [-2.55, -0.35, 29.88]], "largest_force_eV_per_A": 0.018}, "notes_on_the_results": {"known_limit": "Our DFT code often warns that a k-mesh, which is shifted off Γ, lacks the crystal's symmetry. For 107 bulk crystals with that warning, the HSE06 gaps were within 0.1 eV of VASP's. Its effect on the slabs is untested. ", "warnings": ["Cu₂HgSiTe₄'s bare levels, and so the dipole, are those of its partly filled plane, and may be far from a real surface's. So may the line-up, where the crystals hardly bond.", "Alone, the slab of Cu₂HgSiTe₄ has rearranged, moving an atom of Cu by 1.4 Å. Its bare levels are that slab's, and the work is measured against it."]}, "run_times": ["structure search with the learned potential PET-MAD and D3 (226 atoms): 569 s on 16 vCPUs (AMD EPYC).", "r²SCAN+rVV10 potentials and edges of a bulk crystal in our DFT code, 2 runs (7 to 8 atoms): 7 to 10 s each on 16 vCPUs (AMD EPYC, Intel Xeon).", "HSE06 band edges of a bulk crystal in our DFT code, 2 runs (7 to 8 atoms): 8 to 24 s each on 16 vCPUs (AMD EPYC).", "r²SCAN+rVV10 relaxation of a slab in our DFT code, 3 runs (98 to 226 atoms): 237 to 2,193 s each on 16 vCPUs (Intel Xeon).", "r²SCAN+rVV10 single point of a slab in our DFT code, 3 runs (98 to 226 atoms): 86 to 740 s each on 16 vCPUs (Intel Xeon)."]}